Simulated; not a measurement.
{"formula": "Fr2LuAgBr6", "space_group": "Fm-3m", "property": "effective masses", "method": {"name": "r²SCAN+rVV10 without spin–orbit coupling or phonons, as the bare bands' conductivity masses, averaged over each edge's carriers at 300 K", "program": "The DFT code and BoltzTraP2 26.3.1", "known_error": "In our tests against HSE06 with spin–orbit coupling, r²SCAN's mean masses were 8% off for the electrons of 12 semiconductors and 13% off for the holes of nine, which were mostly too light."}, "notes": ["The distance to the next band is the least at one k-point, among the states within 0.1 eV of the edge.", "Spin–orbit coupling on its heavy atoms can change the masses markedly.", "Spin–orbit coupling splits a degenerate valence top, and in our tests on nine cubic crystals made the holes' density-of-states mass 1.8 times lighter.", "The remaining notes are on the crystal's structure and ground state.", "Nearly all the compounds of Fr from which the hull is built are copies of like elements' compounds, so a missing competing phase is likelier than usual.", "r²SCAN+rVV10 puts Cu's and Ag's filled d levels too high, so such a compound's gap is typically 1 to 2 eV too narrow, and can close.", "With spin–orbit coupling a gap in r²SCAN+rVV10 is usually too narrow, so it needn't be nearer the real one than the gap without."], "structure": {"cell": {"a": 11.106}, "sites": [["Fr", "8c", 0.25, 0.25, 0.25], ["Ag", "4a", 0, 0, 0], ["Lu", "4b", 0.5, 0.5, 0.5], ["Br", "24e", 0.2546, 0, 0]], "relaxed_in": "r²SCAN+rVV10", "starting_structure": "a guess, made by putting other elements into another crystal's structure, with its cell estimated from like compounds, by learned potentials and a fit to DFT's volumes"}, "values": {"electron_mass_mₑ": 0.29, "electron_density_of_states_mass_mₑ": 0.28, "effective_density_of_conduction_states_at_300_K_per_cm3": 3.7e+18, "conduction_bottom_at": "Γ", "distance_to_the_next_conduction_band_eV": 0.88, "hole_mass_mₑ": 0.87, "hole_density_of_states_mass_mₑ": 7.0, "effective_density_of_valence_states_at_300_K_per_cm3": 4.7e+20, "valence_top_at": "L", "distance_to_the_next_valence_band_eV": 0.0}, "ground_state": {"method": "r²SCAN+rVV10", "program": "dft", "energy_above_hull_meV_per_atom": 0, "magnetic_order": "none"}, "notes_on_the_results": {"notes": ["Two bands meet at the valence top, to within 5 meV."]}, "run_times": {"this_property": ["r²SCAN+rVV10 single point with band energies, 2 runs (10 atoms, 3×3×3 k-mesh): 25 s (bands at 16 k-points) and 33 s (bands at 1 k-point) on 4 vCPUs.", "r²SCAN+rVV10 single point with band energies, 5 runs (10 atoms, 3×3×3 k-mesh): from 14 s (bands at 96 k-points) to 34 s (bands at 320 k-points) on 16 vCPUs, summing to 2.1 min.", "BoltzTraP2, band interpolation and Boltzmann transport (10 atoms, 3 bands, 466 irreducible k-points): 10 s on 4 vCPUs (AMD EPYC).", "Together these used 38 vCPU-minutes."]}}